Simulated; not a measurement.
{"film": "amorphous In–Ga–Sn oxide (In:Ga:Sn = 4:1:1)", "defect": "an oxygen vacancy", "series": "Oxygen vacancies in amorphous In–Ga–Sn oxide (In:Ga:Sn = 4:1:1), from site to site", "method": "Plane-wave PAW DFT in our DFT code, at the one k-point (¼, ¼, ¼) and at the film's own fixed lattice. r²SCAN found the structures, with the middle of a smooth cutoff at 330 eV in the searches and then at 540 eV. HSE06, DD-PBE0 and HISS are single points at those structures, at 510 eV. DD-PBE0 has 1/ε∞ = 0.254 of exact exchange, by the film's calculated ε∞, and HISS is a double range-separated hybrid. An even number of electrons was relaxed without spin, and then tested for a lower magnetic state in r²SCAN, but in the hybrids only at saddles with a narrow gap. \"HSE06, relaxed\" is no single point, but has each structure converged again in HSE06. At each charge DFT relaxed starting structures about the site, and for a full shell that stayed there a learned potential proposed more. The lowest form at the site was taken, which needn't be the lowest in the cell. Where hops were searched, it then settled, step by step, into any lower minimum that it reaches with its electrons kept, either over less than 0.2 eV or, if that minimum is no hop away, by a way no higher than its lowest hop. Values are for the settled form unless they say otherwise. A vacancy lies at that O site of the perfect film which is left over when all O are matched to those by the least movement, so it can move while trapped electrons stay on some of the same metals. An ionised one often settles at another site, and its main level then includes that move. Annealing, which wasn't done, would let an ionised one find lower sites and the glass close up further about it, and so raise its levels. Where no other start held two electrons, some moved metals or an O by 1 to 3 Å to make room for them, and how fast such a form arises is unknown. A hop moves an O or H by over 1.5 Å to another site, or changes what an H is bonded to. It keeps any trapped electrons at every minimum and saddle on its way, and in r²SCAN has a barrier back of at least 0.15 eV. Its barrier is r²SCAN's highest saddle over the start, with no zero-point energy or correction for images. Where it has several, those within 0.1 eV of that one were tested too, and some lower ones, as where its prefactor is large. Its rate adds the waiting time over any of them that lengthens the wait by a quarter or more in some method. An untested one may still be the slowest. A rate is along that one way, and counts no time in any minimum but the start. A hop's end may fall further. A single hop may be undone, so these aren't the activation energies of diffusion. Climbing-image nudged elastic bands (NEBs) ran towards the likeliest neighbouring minima. A saddle was sought at each hump, and any that converged was relaxed down both sides, until saddles, or NEBs with no hump, joined the two ends, or a few rounds had run. The lowest hops found are given, with each sort of end in turn. Rates are from harmonic transition-state theory with quantum modes and no thermal expansion, times Skodje and Truhlar's tunnelling factor for a parabolic barrier. A prefactor is one saddle's rate divided by exp(−barrier/kT), so it includes the zero-point energy, which the barrier leaves out. Every method's rate has r²SCAN's prefactor, in which any other mode within 15 cm⁻¹ of zero counts as 15. The modes are the whole cell's, at the lower cutoff. Structures and charges are r²SCAN's. A metal counts as bonded to O and to H within 2.65 and 2.45 Å for In, 2.35 and 2.2 Å for Ga and 2.6 and 2.35 Å for Sn. A bond to O is broken or made if it passes that by 0.15 Å on both sides. Coordinates are in Å from the O, the vacant site, the H or the middle of two H.", "film's_making": "The film is modelled by 6 cubic and periodic cells of 155 atoms, with no surface and no hydrogen of their own. They're fully oxidised (In at +3, Ga at +3, Sn at +4), so no cation dopes them, and they have no carriers. A learned potential cooled each from a melt, at 30 K/ps from 1,900 to 700 K, at no pressure. Its cations began mixed at random, and cells so small can't show whether they would separate. r²SCAN relaxed the cells to zero pressure, though a cube keeps a shear stress, mostly of 1 to 2 GPa, and aged them: it put a vacancy (neutral, and +2) or a proton at each O, or a hydride beside each metal atom, relaxed, undid that and relaxed again, and kept forms that were over 0.04 eV lower with no O–O or metal–metal bond. A wider search can still find lower ones. A sputtered or ALD film isn't made so, and its structure may differ.", "known_errors": "A random sample of defects was repeated, across some tens of amorphous oxides of In or Sn with various other cations. At the same structures, 55 r²SCAN barriers differed in VASP by 0.04 eV (root mean square; 5% of their mean). Against the RPA at the same structures, 227 barriers differed by 14% of their mean in r²SCAN, 8% in HSE06, 7% in DD-PBE0 and 18% in HISS (root mean squares). On average r²SCAN's were 7% lower, and HISS's 7% higher. The following tests are of the same methods in amorphous In–Ga–Zn oxides, and not in this film. At 34 sites r²SCAN's search was repeated with twice the effort and another seed. Of their 50 lowest barriers, 37 stayed within 0.05 eV. The rest moved by a median of 24%, and three several-fold, mostly as the defect began in another form. At the full cutoff and with opposite finite differences, 12 hops' r²SCAN prefactors moved by 0.08 of a decade (root mean square; 20%), but the harmonic approximation itself wasn't tested. Converged again in cells eight times as large, in r²SCAN at the lower cutoff, 61 barriers moved by 0.10 eV (root mean square; 12% of their mean), and most where the defect rearranges the film widely. Nine more had saddles whose filled level lay over r²SCAN's conduction edge or within 0.3 eV of it, and at least four of those ionised. Even with their electrons kept at the defect, the nine fell by 25% on average (17% in HSE06 at those structures), and two by over 75%. ", "lab_check": "Nothing that this method gives for defects in this film has been checked against measurements. Against six measured amorphous oxides with Sn or Mg, HSE06's gaps were on average 31% too narrow, and HISS's and DD-PBE0's 12 and 15% off (root mean squares). What follows is of the same method in oxides of In, Ga and Zn alone. We found no measured barrier or rate that is known to be this defect's, so these values are unchecked. Models of films' anneals and transistors' drift that were built on like calculations have missed their tests against measurements.", "cell": {"atoms": "In40 Ga10 Sn10 O95", "side_Å": 12.5, "film's_density_g/cm³": 6.61}, "site": "cell 3, site 115 (In2Sn2), an O that was chosen at random, apart from its cell's others", "charges": [{"charge": "+2", "start": {"vacant_O_site_in_the_perfect_film,_which_isn't_the_chosen_one": {"its_metals_(and_how_many_O_each_has)": "Ga at 1.90 Å (5 O), Sn at 2.05 Å (6 O), In at 2.13 Å (6 O)", "Bader_charge_e": -1.29, "electron's_potential_energy_over_the_mean_at_O_eV": -0.07}}, "search": "20 relaxations at neighbouring places, 37 NEBs and 41 saddles", "hops": [{"hop": "the vacancy moves", "saddles_on_the_way": 2, "film's_change": {"furthest_move": "O by 1.75 Å", "move_over_0.5_Å": "8 O, 1 Ga, 1 In and 1 Sn", "bonds_broken": "2 In–O, 1 Ga–O and 2 Sn–O", "bonds_made": "5 In–O and 1 Sn–O"}, "saddle": {"its_unstable_mode_moves_most": "O", "moving_O's_metals": "Ga at 1.76 Å (4 O), Sn at 1.93 Å (5 O)", "atoms_within_3.5_Å_of_the_moving_O_xyz": "O 0.00 0.00 0.00; Ga -0.76 1.30 -0.92; Sn 0.47 -1.25 1.39; O 1.46 -2.37 -0.10; O -0.52 -0.10 2.82; O -1.37 0.65 -2.51; O 0.55 2.54 -1.37; O 2.88 0.85 0.33; Sn 0.78 -2.40 -2.01; In 0.41 1.79 2.74; O -3.13 -0.74 0.74; O -0.72 -2.79 1.73; O -2.17 2.53 -0.87; O 2.14 -1.25 2.46", "imaginary_wavenumber_cm⁻¹": 109}, "end": {"metals_about_the_emptied_site": "InGaSn2"}, "end_over_the_start_eV": {"r²SCAN": 0.17, "HSE06": 0.16, "DD-PBE0": 0.15, "HISS": 0.05, "HSE06, relaxed": 0.12}, "barrier_eV": {"r²SCAN": 0.43, "HSE06": 0.36, "DD-PBE0": 0.36, "HISS": 0.2}, "barrier's_range_across_methods": {"eV": 0.24, "percent_of_their_mean": 71}, "zero-point_change_eV": 0.03, "other_saddles_that_slow_it": [{"over_r²SCAN's_highest_eV": {"r²SCAN": -0.15, "HSE06": -0.03, "DD-PBE0": -0.02, "HISS": 0.2}, "imaginary_wavenumber_cm⁻¹": 112, "zero-point_change_eV": -0.02, "prefactor_THz": {"100 °C": 41.0, "250 °C": 39.0, "400 °C": 39.0}}], "rates": {"100 °C": {"prefactor_THz": 9.4, "log10_of_the_rate_per_second": {"r²SCAN": 7.1, "HSE06": 8.0, "DD-PBE0": 8.1, "HISS": 8.3}, "range_in_decades": 1.2}, "250 °C": {"prefactor_THz": 12.0, "log10_of_the_rate_per_second": {"r²SCAN": 8.9, "HSE06": 9.5, "DD-PBE0": 9.6, "HISS": 9.8}, "range_in_decades": 0.9}, "400 °C": {"prefactor_THz": 14.0, "log10_of_the_rate_per_second": {"r²SCAN": 9.9, "HSE06": 10.3, "DD-PBE0": 10.4, "HISS": 10.6}, "range_in_decades": 0.7}}, "notes": ["At the saddle, relaxing in HSE06 led to another structure, with a move of 0.7 Å, so that has no value.", "Its rates count the other saddle given too, while the barrier and the prefactor beside them are those of r²SCAN's highest alone. A height over it is from single points at both saddles, as the search left them, with spin tested only at a narrow gap."]}, {"hop": "the vacancy moves", "saddles_on_the_way": 2, "at_the_highest": "a rearrangement on the way", "film's_change": {"furthest_move": "O by 1.60 Å", "move_over_0.5_Å": "7 O, 1 Sn and 1 In", "bonds_broken": "1 In–O, 1 Ga–O and 2 Sn–O", "bonds_made": "3 In–O, 1 Ga–O and 1 Sn–O"}, "saddle": {"its_unstable_mode_moves_most": "O", "moving_O's_metals": "Sn at 2.01 Å (5 O), In at 2.06 Å (5 O)", "atoms_within_3.5_Å_of_the_moving_O_xyz": "O 0.00 0.00 0.00; Sn 1.10 -1.62 -0.48; In 0.85 1.48 1.16; Ga -0.42 0.58 -2.34; O -1.69 1.74 0.70; O 0.49 -1.05 -2.34; Sn -2.43 -0.22 0.93; O -2.73 -0.94 -0.95; O 2.47 -1.52 0.97; O -0.15 -3.08 0.10; O 3.11 0.41 -1.15; O 0.86 1.92 -2.79", "imaginary_wavenumber_cm⁻¹": 102}, "end": {"metals_about_the_emptied_site": "In2Sn2"}, "end_over_the_start_eV": {"r²SCAN": 0.32, "HSE06": 0.24, "DD-PBE0": 0.23, "HISS": 0.14, "HSE06, relaxed": 0.24}, "barrier_eV": {"r²SCAN": 0.48, "HSE06": 0.44, "DD-PBE0": 0.44, "HISS": 0.43, "HSE06, relaxed": 0.43}, "barrier's_range_across_methods": {"eV": 0.06, "percent_of_their_mean": 13}, "zero-point_change_eV": 0.0, "other_saddles_that_slow_it": [{"over_r²SCAN's_highest_eV": {"r²SCAN": -0.2, "HSE06": -0.11, "DD-PBE0": -0.11, "HISS": -0.03}, "imaginary_wavenumber_cm⁻¹": 112, "zero-point_change_eV": -0.02, "prefactor_THz": {"100 °C": 41.0, "250 °C": 39.0, "400 °C": 39.0}}], "rates": {"100 °C": {"prefactor_THz": 27.0, "log10_of_the_rate_per_second": {"r²SCAN": 6.9, "HSE06": 7.4, "DD-PBE0": 7.4, "HISS": 7.6, "HSE06, relaxed": 7.6}, "range_in_decades": 0.7}, "250 °C": {"prefactor_THz": 30.0, "log10_of_the_rate_per_second": {"r²SCAN": 8.8, "HSE06": 9.2, "DD-PBE0": 9.2, "HISS": 9.2, "HSE06, relaxed": 9.3}, "range_in_decades": 0.5}, "400 °C": {"prefactor_THz": 32.0, "log10_of_the_rate_per_second": {"r²SCAN": 9.9, "HSE06": 10.1, "DD-PBE0": 10.1, "HISS": 10.1, "HSE06, relaxed": 10.2}, "range_in_decades": 0.4}}, "notes": ["Its rates count the other saddle given too, while the barrier and the prefactor beside them are those of r²SCAN's highest alone. A height over it is from single points at both saddles, as the search left them, with spin tested only at a narrow gap. Relaxed HSE06 takes HSE06's."]}, {"hop": "the vacancy moves", "saddles_on_the_way": 2, "film's_change": {"furthest_move": "O by 2.54 Å", "move_over_0.5_Å": "6 O, 3 In and 1 Ga", "bonds_broken": "5 In–O, 2 Ga–O and 1 Sn–O", "bonds_made": "3 In–O, 1 Ga–O and 2 Sn–O"}, "saddle": {"its_unstable_mode_moves_most": "O", "moving_O's_metals": "In at 1.97 Å (5 O), In at 2.08 Å (6 O)", "atoms_within_3.5_Å_of_the_moving_O_xyz": "O 0.00 0.00 0.00; In 0.09 -0.94 1.73; In 1.70 0.12 -1.19; Ga -1.04 -1.45 -1.96; O 0.19 -0.27 -2.67; In -0.12 2.70 0.49; O -1.61 2.09 -0.77; O -2.49 -0.63 1.28; O 1.42 2.26 -1.11; O -2.48 -0.24 -1.88; In -3.02 0.82 -0.09; O 2.47 -1.88 -0.76; O -0.99 -2.74 1.51; O 3.21 0.89 0.08; O 2.11 -0.95 2.42; O -1.69 1.78 2.45; O -0.44 -3.11 -1.51", "imaginary_wavenumber_cm⁻¹": 157}, "end": {"metals_about_the_emptied_site": "In4"}, "end_over_the_start_eV": {"r²SCAN": 0.29, "HSE06": 0.15, "DD-PBE0": 0.15, "HISS": -0.01, "HSE06, relaxed": 0.1}, "barrier_eV": {"r²SCAN": 0.73, "HSE06": 0.54, "DD-PBE0": 0.54, "HISS": 0.33, "HSE06, relaxed": 0.56}, "barrier's_range_across_methods": {"eV": 0.41, "percent_of_their_mean": 75}, "zero-point_change_eV": 0.06, "other_saddles_that_slow_it": [{"over_r²SCAN's_highest_eV": {"r²SCAN": -0.45, "HSE06": -0.22, "DD-PBE0": -0.2, "HISS": 0.06}, "imaginary_wavenumber_cm⁻¹": 112, "zero-point_change_eV": -0.02, "prefactor_THz": {"100 °C": 41.0, "250 °C": 39.0, "400 °C": 39.0}}], "rates": {"100 °C": {"prefactor_THz": 2.1, "log10_of_the_rate_per_second": {"r²SCAN": 2.4, "HSE06": 5.0, "DD-PBE0": 5.1, "HISS": 7.8, "HSE06, relaxed": 4.8}, "range_in_decades": 5.3}, "250 °C": {"prefactor_THz": 3.2, "log10_of_the_rate_per_second": {"r²SCAN": 5.4, "HSE06": 7.3, "DD-PBE0": 7.3, "HISS": 9.2, "HSE06, relaxed": 7.1}, "range_in_decades": 3.8}, "400 °C": {"prefactor_THz": 3.7, "log10_of_the_rate_per_second": {"r²SCAN": 7.1, "HSE06": 8.5, "DD-PBE0": 8.6, "HISS": 10.0, "HSE06, relaxed": 8.4}, "range_in_decades": 2.9}}, "notes": ["Its rates count the other saddle given too, while the barrier and the prefactor beside them are those of r²SCAN's highest alone. A height over it is from single points at both saddles, as the search left them, with spin tested only at a narrow gap. Relaxed HSE06 takes HSE06's."]}]}], "note_on_the_runs": "A run of rough relaxations has up to four, with the time of all and the steps of the longest.", "run_times": ["rough r²SCAN relaxations of a search, in our DFT code, 7 runs (154 atoms): 196 to 649 s each on 4 vCPUs (AMD EPYC, Intel Xeon).", "rough r²SCAN bands, with their saddles and descents, in our DFT code, 37 runs (154 atoms): 175 to 2,568 s each on 4 vCPUs (AMD EPYC, Intel Xeon).", "r²SCAN saddle search and single point, in our DFT code, 3 runs (154 atoms): 217 to 892 s each on 8 vCPUs (AMD EPYC, Intel Xeon).", "single points in HSE06, DD-PBE0, HISS, with the search for lower states, in our DFT code, 6 runs (154 atoms): 36 to 60 s each on one H100.", "HSE06 saddle search and single point, in our DFT code, 3 runs (154 atoms): 30 to 53 s each on one H100.", "r²SCAN relaxation and single point, in our DFT code, 3 runs (154 atoms): 183 to 314 s each on 8 vCPUs (AMD EPYC, Intel Xeon).", "HSE06 relaxation and single point, in our DFT code, 3 runs (154 atoms): 22 to 35 s each on one H100.", "the whole cell's rough r²SCAN force constants, by finite differences, in our DFT code, 5 runs (154 atoms): 155 to 188 s each on one H100.", "single points in r²SCAN, HSE06, DD-PBE0, HISS, with the search for lower states, in our DFT code, 4 runs (154 atoms): 39 to 55 s each on one H100."]}